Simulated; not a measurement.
{"film": "amorphous InGaZnO₄ (cooled at 270 K/ps)", "defect": "one added F", "series": "Added F atoms in amorphous InGaZnO₄ (cooled at 270 K/ps), from site to site", "method": "Plane-wave PAW DFT in our DFT code, at the one k-point (¼, ¼, ¼) and at the film's own fixed lattice. r²SCAN found the structures, with the middle of a smooth cutoff at 330 eV in the searches and then at 540 eV. HSE06, DD-PBE0 and HISS are single points at those structures, at 510 eV. DD-PBE0 has 1/ε∞ = 0.279 of exact exchange, by the film's calculated ε∞, and HISS is a double range-separated hybrid. An even number of electrons was relaxed without spin, and then tested for a lower magnetic state in r²SCAN, but not in the hybrids. \"HSE06, relaxed\" is no single point, but has each structure converged again in HSE06. At each charge DFT relaxed starting structures about the site. Where a first round of those gave a form of the wanted sort, with an even number of electrons, a learned potential proposed more. The lowest form of that sort was taken, which needn't be the lowest in the cell. Where hops were searched, it then settled, step by step, into any lower minimum that it reaches with its charge kept, either over less than 0.2 eV or, if that minimum is no hop away, by a way no higher than its lowest hop. The film wasn't annealed about it. Only the ion F⁻ was searched, between the film's atoms or in the place of an O that it pushes out. The first starts lay within about 3.5 Å of the chosen O, and were followed wherever they relaxed to. A hop moves the defect by over 1.5 Å, or changes which anions are bonded to each other. It keeps its charge all the way, and in r²SCAN has a barrier back of at least 0.15 eV. Ways on which the charge leaves for a band weren't aimed at, and don't count. A move of under 2.5 Å counts only if the ion both loses a metal and gains one. Changing places with an O was hardly searched. A hop may only cross the void that it's in, and leaving that can take several times as much, so the lowest doesn't show how mobile it is. A hop's barrier is r²SCAN's highest saddle over the start, with no zero-point energy or correction for images. Where it has several, those within 0.1 eV of that one were tested too, and some lower ones, as where its prefactor is large. Its rate adds the waiting time over any of them that lengthens the wait by a quarter or more in some method. An untested one may still be the slowest. A rate is along that one way, and counts no time in any minimum but the start. A hop's end may fall further. A single hop may be undone, so these aren't the activation energies of diffusion. Climbing-image nudged elastic bands (NEBs) ran towards the likeliest neighbouring minima. A saddle was sought at each hump, and any that converged was relaxed down both sides, until saddles, or NEBs with no hump, joined the two ends, or a few rounds had run. The lowest hops found are given, with each sort of end in turn. Rates are from harmonic transition-state theory with quantum modes and no thermal expansion, times Skodje and Truhlar's tunnelling factor for a parabolic barrier. A prefactor is one saddle's rate divided by exp(−barrier/kT), so it includes the zero-point energy, which the barrier leaves out. Every method's rate has r²SCAN's prefactor, in which any other mode within 15 cm⁻¹ of zero counts as 15. The modes are the whole cell's, at the lower cutoff. Structures and charges are r²SCAN's. A way that was still unjoined after a few rounds of NEBs was dropped, unless those put it under every joined hop, in which case more were run. In, Ga and Zn count as bonded to O, F or N within 2.65, 2.35 and 2.5 Å, and to Cl within 0.35 more. Two anions are bonded within 2.1 Å, or 2.3 with Cl. A metal's count of O leaves out an added O₂. Its bond to O is broken or made if it passes that length by 0.15 Å on both sides.", "film's_making": "The film is modelled by 8 cubic, periodic and stoichiometric cells of 168 atoms, with no surface and no hydrogen of their own. A learned potential cooled each from a melt, at 270 K/ps from 1,900 to 700 K, at no pressure. r²SCAN relaxed the cells to zero pressure, though a cube keeps a shear stress of about 1 GPa, and aged them: it put a vacancy (neutral, and +2) or a proton at each O, or a hydride beside each metal atom, relaxed, undid that and relaxed again, and kept any form that was over 0.04 eV lower with no O–O or metal–metal bond. A wider search can still find lower ones. A sputtered or ALD film isn't made so, and its structure may differ.", "known_errors": "At 14 sites of seven such defects in two compositions, r²SCAN's search was repeated with about twice the starts and paths. Two, of F and Cl in an O's place, found lower starts and hadn't ended. Of the others' 14 lowest barriers, eight stayed within 0.05 eV, and six fell, by 3 to 23%, so a lower hop is often missed. Converged again in cells four times as large, in r²SCAN at the lower cutoff, 13 barriers moved by 0.06 eV (root mean square; 4% of their mean), and one of them by about 20%. Another, which moves 26 atoms, didn't converge there. At the same structures, 94 r²SCAN barriers, none of them O₂'s, differed in VASP by 0.05 eV (root mean square; 4% of their mean), and the oxide ion's by 9%. Against the RPA at the same structures, 131 barriers of F, Cl, N₂ and the oxide ion differed by 8% in r²SCAN, 4% in HSE06, 5% in DD-PBE0 and 14% in HISS (root mean squares, over their mean of 1.3 eV). These defects' prefactors weren't tested, and nor was the harmonic approximation.", "lab_check": "We know of no measured barrier or rate that is surely this defect's, so these values are unchecked.", "cell": {"atoms": "In24 Ga24 Zn24 O96", "side_Å": 12.9, "film's_density_g/cm³": 5.75}, "site": "cell 7, site 145, an O that was chosen at random, apart from its cell's others", "charges": [{"charge": "−1", "start": {"it_is": "a fluoride ion", "its_anions": [{"atom": "F", "its_metals_(and_how_many_O_each_has)": "Zn at 1.99 Å (4 O), In at 2.09 Å (5 O), Zn at 2.36 Å (4 O)", "Bader_charge_e": -0.8}]}, "search": "21 relaxations at neighbouring places, 31 NEBs and 29 saddles, some of which may be the same", "hops": [{"hop": "F moves to another place", "its_move_Å": 2.96, "its_metals": {"kept": "none", "lost": "InZn2", "gained": "Ga2Zn2"}, "saddles_on_the_way": 1, "film's_change": {"furthest_move": "F by 2.96 Å", "move_over_0.5_Å": "1 F and 2 O", "bonds_broken": "1 Zn–O", "bonds_made": "1 Zn–O"}, "saddle": {"its_unstable_mode_moves_most": "F", "its_anions": [{"atom": "F", "its_metals_(and_how_many_O_each_has)": "Ga at 2.03 Å (4 O), Zn at 2.25 Å (4 O), Zn at 2.39 Å (4 O), In at 2.40 Å (5 O)", "Bader_charge_e": -0.82}], "atoms_within_3.5_Å_of_the_moving_F_xyz": "F 0.00 0.00 0.00; Ga 0.93 0.37 -1.77; Zn 0.04 2.21 0.43; O -0.07 -1.29 -2.01; Zn 0.88 0.16 2.21; In -2.18 -0.03 0.99; Ga -0.42 -2.31 -0.51; O -1.11 -1.83 1.16; O -0.79 1.22 1.99; O 1.64 1.71 -0.70; O -0.56 1.41 -2.50; O 2.37 -1.12 2.07; O -3.33 -0.48 -0.73", "imaginary_wavenumber_cm⁻¹": 136}, "end": {"it_is": "a fluoride ion", "its_anions": [{"atom": "F", "its_metals_(and_how_many_O_each_has)": "Ga at 2.12 Å (4 O), Ga at 2.13 Å (4 O), Zn at 2.16 Å (4 O), Zn at 2.25 Å (4 O)", "Bader_charge_e": -0.81}]}, "end_over_the_start_eV": {"r²SCAN": 1.06, "HSE06": 1.06, "DD-PBE0": 1.08, "HISS": 1.15}, "barrier_eV": {"r²SCAN": 1.65, "HSE06": 1.68, "DD-PBE0": 1.7, "HISS": 1.79, "HSE06, relaxed": 1.68}, "barrier's_range_across_methods": {"eV": 0.13, "percent_of_their_mean": 8}, "zero-point_change_eV": -0.01, "rates": {"100 °C": {"prefactor_THz": 27.0, "log10_of_the_rate_per_second": {"r²SCAN": -8.9, "HSE06": -9.2, "DD-PBE0": -9.5, "HISS": -10.7, "HSE06, relaxed": -9.3}, "range_in_decades": 1.8}, "250 °C": {"prefactor_THz": 28.0, "log10_of_the_rate_per_second": {"r²SCAN": -2.5, "HSE06": -2.7, "DD-PBE0": -2.9, "HISS": -3.8, "HSE06, relaxed": -2.7}, "range_in_decades": 1.3}, "400 °C": {"prefactor_THz": 28.0, "log10_of_the_rate_per_second": {"r²SCAN": 1.1, "HSE06": 0.9, "DD-PBE0": 0.7, "HISS": 0.1, "HSE06, relaxed": 0.9}, "range_in_decades": 1.0}}, "notes": ["At the end, relaxing in HSE06 led to another structure, with a move of 0.7 Å, so that has no value."]}, {"hop": "F moves to another place", "its_move_Å": 3.84, "its_metals": {"kept": "Zn", "lost": "InZn", "gained": "In2"}, "saddles_on_the_way": 1, "film's_change": {"furthest_move": "F by 3.84 Å", "move_over_0.5_Å": "1 F and 2 O", "bonds_broken": "2 In–O", "bonds_made": "2 Zn–O"}, "saddle": {"its_unstable_mode_moves_most": "F", "its_anions": [{"atom": "F", "its_metals_(and_how_many_O_each_has)": "Zn at 1.91 Å (3 O), In at 2.27 Å (5 O)", "Bader_charge_e": -0.81}], "atoms_within_3.5_Å_of_the_moving_F_xyz": "F 0.00 0.00 0.00; Zn 1.28 -0.70 -1.22; In -1.95 -0.15 1.17; O -0.83 2.20 -0.52; Ga 0.09 2.16 1.07; O -0.32 0.83 2.28; O -0.69 -1.95 1.40; O 0.20 -2.29 -1.47; O 0.63 0.55 -2.71; Ga -0.98 1.53 -2.26; In 0.80 -1.11 2.58; O 2.90 0.46 -0.92; O 1.93 2.32 0.92; Ga -0.24 -3.18 0.10", "imaginary_wavenumber_cm⁻¹": 101}, "end": {"it_is": "a fluoride ion", "its_anions": [{"atom": "F", "its_metals_(and_how_many_O_each_has)": "In at 2.21 Å (6 O), In at 2.22 Å (4 O), Zn at 2.29 Å (5 O)", "Bader_charge_e": -0.8}]}, "end_over_the_start_eV": {"r²SCAN": 0.76, "HSE06": 0.73, "DD-PBE0": 0.7, "HISS": 0.64, "HSE06, relaxed": 0.73}, "barrier_eV": {"r²SCAN": 1.99, "HSE06": 2.03, "DD-PBE0": 2.05, "HISS": 2.07, "HSE06, relaxed": 2.03}, "barrier's_range_across_methods": {"eV": 0.08, "percent_of_their_mean": 4}, "zero-point_change_eV": 0.02, "rates": {"100 °C": {"prefactor_THz": 6.3, "log10_of_the_rate_per_second": {"r²SCAN": -14.1, "HSE06": -14.7, "DD-PBE0": -14.8, "HISS": -15.2, "HSE06, relaxed": -14.7}, "range_in_decades": 1.1}, "250 °C": {"prefactor_THz": 7.5, "log10_of_the_rate_per_second": {"r²SCAN": -6.3, "HSE06": -6.7, "DD-PBE0": -6.8, "HISS": -7.1, "HSE06, relaxed": -6.7}, "range_in_decades": 0.8}, "400 °C": {"prefactor_THz": 8.0, "log10_of_the_rate_per_second": {"r²SCAN": -2.0, "HSE06": -2.3, "DD-PBE0": -2.4, "HISS": -2.6, "HSE06, relaxed": -2.3}, "range_in_decades": 0.6}}}], "barriers_of_the_other_hops_that_were_found,_in_r²SCAN_at_the_lower_cutoff_eV": [2.17, 2.48, 2.51, 2.53]}], "note_on_the_runs": "A run of rough relaxations has up to four, with the time of all and the steps of the longest.", "run_times": ["rough r²SCAN relaxations of a search, in our DFT code, 6 runs (169 atoms): 266 to 1,516 s each on 4 vCPUs (AMD EPYC, Intel Xeon).", "rough r²SCAN bands, with their saddles and descents, in our DFT code, 31 runs (169 atoms): 239 to 10,643 s each on 4 vCPUs (AMD EPYC, Intel Xeon).", "r²SCAN saddle search and single point, in our DFT code, 2 runs (169 atoms): 221 to 477 s each on 8 vCPUs (AMD EPYC, Intel Xeon).", "single points in HSE06, DD-PBE0, HISS, with the search for lower states, in our DFT code, 4 runs (169 atoms): 44 to 63 s each on one H100.", "HSE06 saddle search and single point, in our DFT code, 2 runs (169 atoms): 29 to 35 s each on one H100.", "r²SCAN relaxation and single point, in our DFT code, 2 runs (169 atoms): 263 to 396 s each on 8 vCPUs (AMD EPYC, Intel Xeon).", "HSE06 relaxation and single point, in our DFT code, 2 runs (169 atoms): 24 to 33 s each on one H100.", "the whole cell's rough r²SCAN force constants, by finite differences, in our DFT code, 3 runs (169 atoms): 214 to 228 s each on one H100."]}